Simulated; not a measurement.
{"material": "Ibam SiSe₂(110) on P-43m Cu₃TaSe₄(100)", "family": "junctions of semiconductors and insulators", "design": {"substrate": "Cu3TaSe4", "film": "SiSe2", "fit": 1}, "method": "One abrupt interface between two stoichiometric slabs in vacuum, at 0 K, with the film strained to the substrate. Indices are on the axes of each space group's standard setting. Each crystal was relaxed beforehand in r²SCAN+rVV10 in VASP. The learned potential PET-MAD ranked its faces and endings, and with D3 chose the arrangement, and but for magnetic metals and some other magnets set the film's thinning and inner displacements and each slab's far face, which DFT holds as they are. r²SCAN+rVV10 in our DFT code (PAW, 480 eV, dipole correction) relaxed up to 6 Å on each side of the interface, and the same atoms of each slab alone, for up to three pairs of endings. The values are those of the pair with the highest work of separation less the cost of its two cuts, which is the potential's less what the bare slabs gain in DFT. That pair's bare substrate is then looked up in a table, made once beforehand, of the slabs that this library's calculations relaxed for the same cut of that face. The lowest in the same cell and on the same k-mesh is taken, unless one on another mesh, or in a smaller cell that tiles this one, is clearly lower. Any with more paired anions is passed over. The table's slab is run as it stands, in this cell and on this k-mesh, and here it's 0.20 J/m² lower than the search's own. So the work of separation, the substrate's bare levels and the dipole are that slab's. The bare film is the search's own, and may not be its lowest. The film is then joined to that slab again, as it is wherever under 0.5 J/m² of work is left. On that build the new cell ends within 0.05 J/m² of the first, so the first is reported, with none of its values from that build. The field that carries the joined cell's band edges to the interface is still fitted with the search's own slab. Band edges are those of the unstrained bulk crystals in HSE06, plus any spin–orbit shift, lined up by the atoms' potentials in each slab's middle, and followed to the interface along any field there. The spin–orbit shifts of Cu₃TaSe₄ and SiSe₂ are from r²SCAN in VASP.", "check_against_measurements": {"summary": "The valence offsets were compared with published measurements on 103 pairs, whatever face was measured, and the conduction offsets on 40, many of them derived from measured gaps. They were 0.91 and 0.93 eV off (root mean square). Half of the valence offsets were within 0.38 eV, but 19 missed by over 1 eV, and the worst by 3.9 eV. Sorted afterwards, those with a face that is said to be made neutral by a partly filled plane, or with a warning of a field, did no better than predicting no change, and those with a gap of over 6 eV were about 1.2 eV off. The work and the dipole are unchecked. About a fifth of the library was added after this comparison: most of its magnets, ordered alloys and semimetals, every crystal of over 24 atoms, and those with Pr, Nd or a noble gas.", "properties": {"valence offset": {"bar": "missed, with a mean error in a change of 0.92 eV, against a bar of 0.35 and 1.76 for predicting no change", "least_change_taken_as_resolved": "0.95 eV"}, "conduction offset": {"bar": "missed, with a mean error in a change of 0.70 eV, against a bar of 0.35 and 1.42 for predicting no change", "least_change_taken_as_resolved": "0.95 eV"}}}, "known_limit": "Our DFT code often warns that a k-mesh, which is shifted off Γ, lacks the crystal's symmetry. For 107 bulk crystals with that warning, the HSE06 gaps were within 0.1 eV of VASP's. Its effect on the slabs is untested.", "warnings": ["Nothing tests how far the two crystals would react in time, or whether this interface could be grown. Other faces, endings or oxygen contents can give very different values."], "caution": "Some of these results are doubtful; see the notes after them.", "substrate": {"formula": "Cu3TaSe4", "space_group": "P-43m", "lattice_lengths_A": [5.619, 5.619, 5.619], "face": "(100)", "cells_in_the_ending": 2, "outer_planes_before_relaxing": "Cu, Se₄ at 1.4 Å, Cu₄Ta₂ at 2.8 Å", "on_the_relaxed_bare_face": "each element's outermost atom lies at a depth of 0.0 Å for Se, 1.4 Å for Cu and 1.5 Å for Ta", "hse06_gap_eV": 2.39, "r2scan_rvv10_gap_without_spin_orbit_coupling_eV": 1.74, "spin_orbit_coupling_included": true, "bare_ionisation_energy_eV": 6.19, "bare_electron_affinity_eV": 3.8}, "film": {"formula": "SiSe2", "space_group": "Ibam", "lattice_lengths_A": [6.008, 9.642, 5.851], "face": "(110)", "cells_in_the_ending": 1, "outer_planes_before_relaxing": "Se, Se at 1.3 Å, Si₂ at 1.7 Å, Se at 2.2 Å", "on_the_relaxed_bare_face": "each element's outermost atom lies at a depth of 0.0 Å for Se and 1.7 Å for Si", "note": "The lattice lengths are the unstrained crystal's, and the bare levels the strained film's.", "hse06_gap_eV": 2.65, "r2scan_rvv10_gap_without_spin_orbit_coupling_eV": 2.04, "spin_orbit_coupling_included": true, "bare_ionisation_energy_eV": 6.11, "bare_electron_affinity_eV": 3.46}, "fit": "4 cells of SiSe₂(110) on 4 of Cu₃TaSe₄(100), with [001] along [001], in 126.3 Å² and 224 atoms; the film is strained by −1.1% and −4.0% in the plane and +0.8% along its normal", "values": {"valence_offset_eV": -1.33, "conduction_offset_eV": -1.07, "work_of_separation_J_per_m2": 0.2, "shortest_distance_across_A": 2.33, "interface_dipole_eV": -1.41, "alignment": "staggered (type II), with the lower conduction edge in SiSe₂ and the higher valence edge in Cu₃TaSe₄"}, "standard_errors": {"valence_offset_eV": 0.67, "conduction_offset_eV": 0.67, "work_of_separation_J_per_m2": 0.02, "shortest_distance_across_A": 0.58, "interface_dipole_eV": 0.67}, "definitions": {"valence_offset_eV": "The film's valence edge less the substrate's.", "conduction_offset_eV": "The film's conduction edge less the substrate's.", "work_of_separation_J_per_m2": "The energy to part the interface into two relaxed slabs, with the film still strained.", "shortest_distance_across_A": "The shortest distance between an atom of the substrate and one of the film.", "interface_dipole_eV": "How far joining raises the film's levels against the substrate's, from where a common vacuum level puts them.", "standard_errors": "Rough allowances for tied endings or joined cells, a field in a slab, charge in r²SCAN's bands or a semimetal's gap on the k-mesh. They aren't statistical, and leave out the method's own error."}, "search": ["the learned potential PET-MAD, with D3's dispersion, relaxed 32 placings, and has a work of separation of 0.47 J/m² for this one, against its own bare slabs", "Cu₃TaSe₄(100) is made neutral by a partly filled outer plane, and ends, before relaxing and in 2 cells of its face, in Cu, Se₄ at 1.4 Å, Cu₄Ta₂ at 2.8 Å", "SiSe₂ ends, before relaxing and in one cell of its face, in Se, Se at 1.3 Å, Si₂ at 1.7 Å, Se at 2.2 Å"], "other_endings": [], "bonding": "shortest distance across 2.33 Å (Se–Cu, the film's atom first); contacts within 1.17 times their covalent radii and 0.7 Å of both atoms' shortest: Se–Cu 1.6 per nm² at 2.33–2.38 Å", "structure": {"cell_A": [[0.0, 11.239, 0.0], [-11.239, 0.0, 0.0], [0.0, 0.0, 56.0]], "symbols": "Cu Se Se Se Se Cu Cu Ta Cu Cu Ta Se Se Se Se Cu Cu Se Se Se Se Cu Cu Ta Cu Cu Ta Se Se Se Se Cu Cu Se Se Se Se Cu Cu Ta Cu Cu Ta Se Se Se Se Cu Cu Se Se Se Se Cu Cu Ta Cu Cu Ta Se Se Se Se Cu Cu Se Se Se Se Cu Cu Ta Cu Cu Ta Se Se Se Se Cu Cu Se Se Se Se Cu Cu Ta Cu Cu Ta Se Se Se Se Cu Cu Se Se Se Se Cu Cu Ta Cu Cu Ta Se Se Se Se Cu Cu Se Se Se Se Cu Cu Ta Cu Cu Ta Se Se Se Se Cu Se Se Si Si Se Se Se Se Si Si Se Se Se Se Si Si Se Se Se Se Si Si Se Se Se Se Si Si Se Se Se Se Si Si Se Se Se Se Si Si Se Se Se Se Si Si Se Se Se Se Si Si Se Se Se Se Si Si Se Se Se Se Si Si Se Se Se Se Si Si Se Se Se Se Si Si Se Se Se Se Si Si Se Se Se Se Si Si Se Se Se Se Si Si Se Se", "substrate_atoms": 128, "positions_from_the_learned_potential_A": [[-8.44, 2.81, 6.8], [-7.0, 4.24, 7.92], [-4.25, 6.99, 7.92], [-1.39, 4.23, 7.89], [-9.85, 7.01, 7.88], [-11.24, 8.36, 9.32], [-8.5, 5.62, 9.32], [-8.43, 2.81, 9.37], [-0.0, 2.87, 9.32], [-2.76, 5.61, 9.32], [-8.43, 8.43, 9.22], [-9.85, 4.22, 10.76], [-1.4, 7.01, 10.76], [-4.21, 4.2, 10.68], [-1.42, 1.41, 10.68], [-8.43, 2.81, 12.12], [-8.43, 8.43, 12.12], [-7.02, 4.22, 13.52], [-4.22, 7.02, 13.52], [-1.4, 4.22, 13.52], [-9.84, 7.02, 13.52], [-0.0, 8.43, 14.93], [-8.43, 5.62, 14.93], [-8.43, 2.81, 14.93], [0.0, 2.81, 14.93], [-2.81, 5.62, 14.93], [-8.43, 8.43, 14.93], [-9.84, 4.22, 16.34], [-1.4, 7.02, 16.34], [-4.22, 4.22, 16.34], [-1.4, 1.4, 16.34], [-8.43, 2.81, 17.74], [-8.43, 8.43, 17.74], [-7.02, 4.22, 19.13], [-4.22, 7.02, 19.13], [-1.4, 4.22, 19.13], [-9.84, 7.02, 19.13], [-0.0, 8.43, 20.55], [-8.43, 5.62, 20.55], [-8.43, 2.81, 20.55], [0.0, 2.81, 20.55], [-2.81, 5.62, 20.55], [-8.43, 8.43, 20.55], [-9.84, 4.22, 21.96], [-1.4, 7.02, 21.96], [-4.22, 4.22, 21.96], [-1.4, 1.4, 21.96], [-8.38, 2.86, 23.37], [-8.39, 8.47, 23.32], [-6.97, 4.23, 24.79], [-4.21, 6.95, 24.79], [-1.44, 4.19, 24.73], [-9.81, 7.06, 24.67], [-0.01, 8.38, 26.1], [-8.43, 5.69, 26.1], [-8.44, 2.88, 26.22], [-0.01, 2.84, 26.14], [-2.77, 5.57, 26.21], [-8.44, 8.5, 26.08], [-9.9, 4.35, 27.45], [-1.35, 6.99, 27.57], [-4.24, 4.15, 27.59], [-1.37, 1.37, 27.58], [-8.71, 8.42, 28.75], [-2.82, 8.43, 6.8], [-1.38, 9.86, 7.92], [-9.87, 1.38, 7.92], [-7.01, 9.85, 7.89], [-4.23, 1.39, 7.88], [-5.62, 2.74, 9.32], [-2.88, 0.0, 9.32], [-2.81, 8.43, 9.37], [-5.62, 8.49, 9.32], [-8.37, 11.23, 9.32], [-2.81, 2.81, 9.22], [-4.23, 9.84, 10.76], [-7.02, 1.39, 10.76], [-9.83, 9.82, 10.68], [-7.04, 7.03, 10.68], [-2.81, 8.43, 12.12], [-2.81, 2.81, 12.12], [-1.4, 9.84, 13.52], [-9.84, 1.4, 13.52], [-7.02, 9.84, 13.52], [-4.22, 1.4, 13.52], [-5.62, 2.81, 14.93], [-2.81, 0.0, 14.93], [-2.81, 8.43, 14.93], [-5.62, 8.43, 14.93], [-8.43, 0.0, 14.93], [-2.81, 2.81, 14.93], [-4.22, 9.84, 16.34], [-7.02, 1.4, 16.34], [-9.84, 9.84, 16.34], [-7.02, 7.02, 16.34], [-2.81, 8.43, 17.74], [-2.81, 2.81, 17.74], [-1.4, 9.84, 19.13], [-9.84, 1.4, 19.13], [-7.02, 9.84, 19.13], [-4.22, 1.4, 19.13], [-5.62, 2.81, 20.55], [-2.81, 0.0, 20.55], [-2.81, 8.43, 20.55], [-5.62, 8.43, 20.55], [-8.43, 0.0, 20.55], [-2.81, 2.81, 20.55], [-4.22, 9.84, 21.96], [-7.02, 1.4, 21.96], [-9.84, 9.84, 21.96], [-7.02, 7.02, 21.96], [-2.85, 8.39, 23.37], [-2.84, 2.78, 23.35], [-1.45, 9.81, 24.76], [-9.81, 1.46, 24.74], [-6.95, 9.86, 24.69], [-4.23, 1.35, 24.75], [-5.63, 2.72, 26.17], [-2.85, 11.19, 26.19], [-2.81, 8.37, 26.22], [-5.64, 8.4, 26.12], [-8.32, 0.07, 26.07], [-2.82, 2.76, 26.16], [-4.27, 9.76, 27.54], [-7.08, 1.44, 27.61], [-9.9, 9.98, 27.37], [-7.11, 7.1, 27.62], [-2.71, 2.85, 28.9], [-1.5, 5.87, 49.2], [-3.54, 3.06, 47.87], [-1.81, 7.27, 47.46], [-1.82, 4.46, 47.46], [-0.08, 3.06, 47.06], [-2.13, 5.87, 45.7], [-9.7, 5.85, 44.1], [-0.5, 3.05, 42.81], [-10.03, 1.63, 42.35], [-10.02, 4.45, 42.34], [-2.69, 5.84, 41.88], [-10.36, 5.85, 40.59], [-0.93, 3.04, 38.96], [-2.98, 5.86, 37.67], [-1.27, 4.44, 37.21], [-1.26, 7.26, 37.2], [-10.79, 5.84, 36.75], [-1.59, 3.04, 35.45], [-3.62, 5.79, 33.65], [-11.22, 5.67, 32.77], [-9.46, 4.34, 32.18], [-9.47, 1.55, 32.16], [-2.26, 3.24, 31.2], [-9.86, 2.96, 30.44], [-1.5, 0.25, 49.2], [-3.54, 8.68, 47.87], [-1.81, 1.65, 47.46], [-1.82, 10.08, 47.46], [-0.08, 8.68, 47.06], [-2.13, 0.25, 45.7], [-9.7, 0.23, 44.1], [-0.5, 8.67, 42.81], [-10.03, 7.25, 42.35], [-10.02, 10.07, 42.34], [-2.69, 0.22, 41.88], [-10.36, 0.23, 40.59], [-0.93, 8.66, 38.96], [-2.98, 0.24, 37.67], [-1.27, 10.06, 37.21], [-1.26, 1.64, 37.2], [-10.79, 0.22, 36.75], [-1.59, 8.66, 35.45], [-3.63, 0.65, 33.72], [-11.24, 0.2, 32.65], [-9.56, 10.0, 32.2], [-9.56, 7.13, 32.31], [-2.17, 8.87, 31.82], [-10.17, 8.49, 30.56], [-7.12, 3.06, 49.2], [-9.16, 0.25, 47.87], [-7.43, 4.46, 47.46], [-7.44, 1.65, 47.46], [-5.7, 0.25, 47.06], [-7.75, 3.06, 45.7], [-4.08, 3.04, 44.1], [-6.12, 0.24, 42.81], [-4.42, 10.06, 42.35], [-4.4, 1.64, 42.34], [-8.31, 3.03, 41.88], [-4.74, 3.04, 40.59], [-6.55, 0.23, 38.96], [-8.6, 3.05, 37.67], [-6.89, 1.63, 37.21], [-6.88, 4.45, 37.2], [-5.17, 3.03, 36.75], [-7.21, 0.23, 35.45], [-8.96, 2.93, 33.88], [-5.75, 3.25, 31.91], [-4.0, 1.82, 31.82], [-3.92, 10.27, 32.13], [-7.85, 0.07, 31.54], [-4.27, 0.26, 30.24], [-7.12, 8.68, 49.2], [-9.16, 5.87, 47.87], [-7.43, 10.08, 47.46], [-7.44, 7.27, 47.46], [-5.7, 5.87, 47.06], [-7.75, 8.68, 45.7], [-4.08, 8.66, 44.1], [-6.12, 5.86, 42.81], [-4.42, 4.44, 42.35], [-4.4, 7.26, 42.34], [-8.31, 8.65, 41.88], [-4.74, 8.66, 40.59], [-6.55, 5.85, 38.96], [-8.6, 8.67, 37.67], [-6.89, 7.25, 37.21], [-6.88, 10.07, 37.2], [-5.17, 8.65, 36.75], [-7.21, 5.85, 35.45], [-9.16, 8.62, 33.96], [-5.61, 8.86, 32.67], [-3.91, 7.45, 32.13], [-4.01, 4.69, 31.71], [-7.83, 5.84, 31.64], [-4.26, 6.32, 30.19]], "relaxed_positions_A": [[-8.44, 2.81, 6.8], [-7.0, 4.24, 7.92], [-4.25, 6.99, 7.92], [-1.39, 4.23, 7.89], [-9.85, 7.01, 7.88], [-11.24, 8.36, 9.32], [-8.5, 5.62, 9.32], [-8.43, 2.81, 9.37], [-0.0, 2.87, 9.32], [-2.76, 5.61, 9.32], [-8.43, 8.43, 9.22], [-9.85, 4.22, 10.76], [-1.4, 7.01, 10.76], [-4.21, 4.2, 10.68], [-1.42, 1.41, 10.68], [-8.43, 2.81, 12.12], [-8.43, 8.43, 12.12], [-7.02, 4.22, 13.52], [-4.22, 7.02, 13.52], [-1.4, 4.22, 13.52], [-9.84, 7.02, 13.52], [0.0, 8.43, 14.93], [-8.43, 5.62, 14.93], [-8.43, 2.81, 14.93], [0.0, 2.81, 14.93], [-2.81, 5.62, 14.93], [-8.43, 8.43, 14.93], [-9.84, 4.22, 16.34], [-1.4, 7.02, 16.34], [-4.22, 4.22, 16.34], [-1.4, 1.4, 16.34], [-8.43, 2.81, 17.74], [-8.43, 8.43, 17.74], [-7.02, 4.22, 19.13], [-4.22, 7.02, 19.13], [-1.4, 4.22, 19.13], [-9.84, 7.02, 19.13], [0.0, 8.43, 20.55], [-8.43, 5.62, 20.55], [-8.43, 2.81, 20.55], [0.0, 2.81, 20.55], [-2.81, 5.62, 20.55], [-8.43, 8.43, 20.55], [-9.84, 4.22, 21.96], [-1.4, 7.02, 21.96], [-4.22, 4.22, 21.96], [-1.4, 1.4, 21.96], [-8.39, 2.85, 23.37], [-8.39, 8.46, 23.32], [-6.98, 4.24, 24.78], [-4.22, 6.96, 24.79], [-1.43, 4.19, 24.73], [-9.82, 7.06, 24.67], [-0.01, 8.38, 26.11], [-8.44, 5.68, 26.1], [-8.44, 2.87, 26.21], [-0.0, 2.85, 26.14], [-2.76, 5.59, 26.2], [-8.43, 8.5, 26.08], [-9.89, 4.34, 27.47], [-1.37, 7.01, 27.59], [-4.22, 4.17, 27.59], [-1.38, 1.39, 27.6], [-8.68, 8.43, 28.74], [-2.82, 8.43, 6.8], [-1.38, 9.86, 7.92], [-9.87, 1.38, 7.92], [-7.01, 9.85, 7.89], [-4.23, 1.39, 7.88], [-5.62, 2.74, 9.32], [-2.88, 0.0, 9.32], [-2.81, 8.43, 9.37], [-5.62, 8.49, 9.32], [-8.37, 11.23, 9.32], [-2.81, 2.81, 9.22], [-4.23, 9.84, 10.76], [-7.02, 1.39, 10.76], [-9.83, 9.82, 10.68], [-7.04, 7.03, 10.68], [-2.81, 8.43, 12.12], [-2.81, 2.81, 12.12], [-1.4, 9.84, 13.52], [-9.84, 1.4, 13.52], [-7.02, 9.84, 13.52], [-4.22, 1.4, 13.52], [-5.62, 2.81, 14.93], [-2.81, 0.0, 14.93], [-2.81, 8.43, 14.93], [-5.62, 8.43, 14.93], [-8.43, 0.0, 14.93], [-2.81, 2.81, 14.93], [-4.22, 9.84, 16.34], [-7.02, 1.4, 16.34], [-9.84, 9.84, 16.34], [-7.02, 7.02, 16.34], [-2.81, 8.43, 17.74], [-2.81, 2.81, 17.74], [-1.4, 9.84, 19.13], [-9.84, 1.4, 19.13], [-7.02, 9.84, 19.13], [-4.22, 1.4, 19.13], [-5.62, 2.81, 20.55], [-2.81, 0.0, 20.55], [-2.81, 8.43, 20.55], [-5.62, 8.43, 20.55], [-8.43, 0.0, 20.55], [-2.81, 2.81, 20.55], [-4.22, 9.84, 21.96], [-7.02, 1.4, 21.96], [-9.84, 9.84, 21.96], [-7.02, 7.02, 21.96], [-2.84, 8.4, 23.38], [-2.84, 2.78, 23.35], [-1.44, 9.82, 24.77], [-9.81, 1.45, 24.74], [-6.96, 9.86, 24.7], [-4.23, 1.36, 24.76], [-5.64, 2.74, 26.18], [-2.86, 11.19, 26.21], [-2.81, 8.38, 26.21], [-5.63, 8.42, 26.13], [-8.32, 0.08, 26.08], [-2.81, 2.76, 26.15], [-4.25, 9.75, 27.57], [-7.08, 1.46, 27.63], [-9.89, 9.97, 27.39], [-7.11, 7.09, 27.62], [-2.68, 2.91, 28.88], [-1.5, 5.87, 49.19], [-3.55, 3.06, 47.85], [-1.81, 7.27, 47.44], [-1.82, 4.46, 47.44], [-0.08, 3.06, 47.04], [-2.14, 5.87, 45.69], [-9.7, 5.85, 44.08], [-0.5, 3.05, 42.79], [-10.04, 1.63, 42.33], [-10.02, 4.45, 42.32], [-2.69, 5.84, 41.86], [-10.36, 5.85, 40.57], [-0.94, 3.04, 38.94], [-2.98, 5.86, 37.65], [-1.27, 4.44, 37.19], [-1.26, 7.26, 37.18], [-10.79, 5.84, 36.73], [-1.6, 3.04, 35.43], [-3.6, 5.81, 33.67], [-11.23, 5.66, 32.75], [-9.47, 4.33, 32.16], [-9.47, 1.55, 32.15], [-2.27, 3.22, 31.2], [-9.85, 2.94, 30.42], [-1.5, 0.25, 49.19], [-3.55, 8.68, 47.85], [-1.81, 1.65, 47.44], [-1.82, 10.08, 47.44], [-0.08, 8.68, 47.04], [-2.14, 0.25, 45.69], [-9.7, 0.23, 44.08], [-0.5, 8.67, 42.79], [-10.04, 7.25, 42.33], [-10.02, 10.07, 42.32], [-2.69, 0.22, 41.86], [-10.36, 0.23, 40.57], [-0.94, 8.66, 38.94], [-2.98, 0.24, 37.65], [-1.27, 10.06, 37.19], [-1.26, 1.64, 37.18], [-10.79, 0.22, 36.73], [-1.6, 8.66, 35.43], [-3.61, 0.62, 33.73], [-11.24, 0.2, 32.66], [-9.56, 9.99, 32.19], [-9.57, 7.12, 32.29], [-2.18, 8.86, 31.8], [-10.16, 8.49, 30.55], [-7.12, 3.06, 49.19], [-9.16, 0.25, 47.85], [-7.43, 4.46, 47.44], [-7.44, 1.65, 47.44], [-5.7, 0.25, 47.04], [-7.75, 3.06, 45.69], [-4.08, 3.04, 44.08], [-6.12, 0.24, 42.79], [-4.42, 10.06, 42.33], [-4.4, 1.64, 42.32], [-8.31, 3.03, 41.86], [-4.74, 3.04, 40.57], [-6.56, 0.23, 38.94], [-8.6, 3.05, 37.65], [-6.89, 1.63, 37.19], [-6.88, 4.45, 37.18], [-5.17, 3.03, 36.73], [-7.21, 0.23, 35.43], [-8.98, 2.93, 33.89], [-5.74, 3.24, 32.02], [-4.0, 1.81, 31.83], [-3.93, 10.27, 32.13], [-7.84, 0.07, 31.56], [-4.31, 0.25, 30.25], [-7.12, 8.68, 49.19], [-9.16, 5.87, 47.85], [-7.43, 10.08, 47.44], [-7.44, 7.27, 47.44], [-5.7, 5.87, 47.04], [-7.75, 8.68, 45.69], [-4.08, 8.66, 44.08], [-6.12, 5.86, 42.79], [-4.42, 4.44, 42.33], [-4.4, 7.26, 42.32], [-8.31, 8.65, 41.86], [-4.74, 8.66, 40.57], [-6.56, 5.85, 38.94], [-8.6, 8.67, 37.65], [-6.89, 7.25, 37.19], [-6.88, 10.07, 37.18], [-5.17, 8.65, 36.73], [-7.21, 5.85, 35.43], [-9.16, 8.61, 33.96], [-5.61, 8.84, 32.69], [-3.91, 7.44, 32.13], [-4.01, 4.68, 31.73], [-7.84, 5.84, 31.64], [-4.28, 6.3, 30.2]], "largest_force_eV_per_A": 0.045}, "notes_on_the_results": {"warnings": ["Cu₃TaSe₄'s bare levels, and so the dipole, are those of its partly filled plane, and may be far from a real surface's. So may the line-up, where the crystals hardly bond.", "Alone, the slab of Cu₃TaSe₄ has rearranged, moving an atom of Cu by 4.0 Å. Its bare levels are that slab's, and the work is measured against it.", "The two joined cells are within 0.1 J/m² of each other, so either may form. The standard errors allow half of the differences between their values.", "The comparison with measurements had each search's own bare slabs and joined cell, so it doesn't test a work that is found this way."]}, "run_times": ["structure search with the learned potential PET-MAD and D3 (224 atoms): 565 s on 16 vCPUs (AMD EPYC).", "r²SCAN+rVV10 potentials and edges of a bulk crystal in our DFT code, 2 runs (6 to 8 atoms): 5 to 6 s each on 16 vCPUs (AMD EPYC).", "HSE06 band edges of a bulk crystal in our DFT code, 2 runs (6 to 8 atoms): 11 to 12 s each on 16 vCPUs (AMD EPYC).", "r²SCAN+rVV10 relaxation of a slab in our DFT code, 3 runs (96 to 224 atoms): 148 to 755 s each on 16 vCPUs (AMD EPYC, Intel Xeon).", "r²SCAN+rVV10 single point of a slab in our DFT code, 3 runs (96 to 224 atoms): 57 to 364 s each on 16 vCPUs (AMD EPYC, Intel Xeon).", "r²SCAN+rVV10 single point of the table's slab in our DFT code (128 atoms): 138 s on 16 vCPUs (Intel Xeon).", "r²SCAN+rVV10 single point of a slab in our DFT code, 2 runs (224 atoms): 331 to 476 s each on 16 vCPUs (Intel Xeon).", "r²SCAN+rVV10 single point of a slab in our DFT code, 2 runs (96 to 128 atoms): 84 to 344 s each on 8 vCPUs (AMD EPYC, Intel Xeon).", "potentials and band edges of a bulk crystal in our DFT code, in r²SCAN+rVV10, 2 runs (6 to 8 atoms): 5 to 7 s each on 16 vCPUs (AMD EPYC).", "search of a film's placings with the learned potential PET-MAD and D3 (224 atoms): 150 s on 16 vCPUs (AMD EPYC).", "r²SCAN+rVV10 relaxation of a slab in our DFT code (224 atoms): 315 s on 32 vCPUs (Intel Xeon).", "HSE06 band edges of Cu₃TaSe₄, at listed points and over the zone, in our DFT code (8 atoms): 18 s on 16 vCPUs (AMD EPYC).", "HSE06 band edges of SiSe₂, at listed points and over the zone, in our DFT code (6 atoms): 18 s on 16 vCPUs (Intel Xeon)."]}